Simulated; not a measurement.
{"series": "Paramagnetic pairs with a vacancy of O in hafnon, HfSiO₄, at the charge 0", "what_changes": "its partner (a small v is a vacancy)", "about": "These values are gathered from the members' own records, and the series may have further members that aren't given here. A pair of members is compared in the methods that have both. The methods disagree on it if two put it in opposite orders, each by more than any stated margin, and it's otherwise too close to tell if one is within that margin. Signs are counted likewise. A percentage is null where the mean size is within the margin. Agreement between methods doesn't show that they're right.", "quantities": [{"quantity": "the principal hyperfine coupling of ¹⁷⁷Hf, for the shell and along the axis where it's largest in HSE06, in MHz", "methods_and_checks": ["These are calculated by DFT in VASP, in HSE06, a dielectric-dependent PBE0, r²SCAN and PBEsol, all at HSE06's static structure, with no spin–orbit coupling. Even in the hybrids, a small isotropic part can be off by tens of per cent or more for that reason, as each record's tests on radicals show. Each cell has one k-point. For the same spin density a coupling goes as 1/S. Against measured couplings, HSE06's median error in size was 7% for nuclei other than transition-metal guests' own, which passed our check, and 39% for those, which missed it: d³ and d⁵ ions were too small, and the d⁷ and d⁸ ions of Co, Ni and Cu too large."], "members": [{"member": "Al_Si, S = 1/2", "HSE06": 94.2, "DD-PBE0": 94.8, "r²SCAN": 94.1, "PBEsol": 100.0}, {"member": "B_Si, S = 1/2", "HSE06": 201.0, "DD-PBE0": 203.0, "r²SCAN": 203.0}, {"member": "F_O, S = 1/2", "note": "never the lowest charge", "HSE06": 147.0, "DD-PBE0": 148.0, "r²SCAN": 141.0}, {"member": "H_i, S = 1/2", "note": "never the lowest charge", "HSE06": 98.5, "DD-PBE0": 99.4, "r²SCAN": 92.9}, {"member": "La_Hf, S = 1/2", "note": "never the lowest charge", "HSE06": 29.0, "DD-PBE0": 28.8, "r²SCAN": 29.5, "PBEsol": 32.0}, {"member": "N_O, S = 1/2", "note": "never the lowest charge", "HSE06": 71.8, "DD-PBE0": 72.1, "r²SCAN": 73.0, "PBEsol": 74.1}, {"member": "P_Si, S = 1/2", "note": "never the lowest charge", "DD-PBE0": 112.0, "r²SCAN": 103.0}, {"member": "Y_Hf, S = 1/2", "note": "never the lowest charge", "HSE06": 28.8, "DD-PBE0": 28.6, "r²SCAN": 29.3, "PBEsol": 31.8}]}, {"quantity": "the principal hyperfine coupling of ¹⁷O, for the shell and along the axis where it's largest in HSE06, in MHz", "methods_and_checks": ["These are calculated by DFT in VASP, in HSE06, a dielectric-dependent PBE0, r²SCAN and PBEsol, all at HSE06's static structure, with no spin–orbit coupling. Even in the hybrids, a small isotropic part can be off by tens of per cent or more for that reason, as each record's tests on radicals show. Each cell has one k-point. For the same spin density a coupling goes as 1/S. Against measured couplings, HSE06's median error in size was 7% for nuclei other than transition-metal guests' own, which passed our check, and 39% for those, which missed it: d³ and d⁵ ions were too small, and the d⁷ and d⁸ ions of Co, Ni and Cu too large."], "members": [{"member": "Al_Si, S = 1/2", "HSE06": -51.7, "DD-PBE0": -52.0, "r²SCAN": -54.9, "PBEsol": -47.7}, {"member": "B_Si, S = 1/2", "HSE06": -27.8, "DD-PBE0": -27.6, "r²SCAN": -29.9, "PBEsol": -30.3}, {"member": "F_O, S = 1/2", "note": "never the lowest charge", "HSE06": -41.0, "DD-PBE0": -41.4, "r²SCAN": -44.0, "PBEsol": -38.6}, {"member": "H_i, S = 1/2", "note": "never the lowest charge", "HSE06": -27.0, "DD-PBE0": -27.0, "r²SCAN": -28.6, "PBEsol": -28.9}, {"member": "La_Hf, S = 1/2", "note": "never the lowest charge", "HSE06": -86.1, "DD-PBE0": -86.8, "r²SCAN": -90.4, "PBEsol": -79.9}, {"member": "N_O, S = 1/2", "note": "never the lowest charge", "HSE06": -38.9, "DD-PBE0": -39.2, "r²SCAN": -41.7, "PBEsol": -35.0}, {"member": "P_Si, S = 1/2", "note": "never the lowest charge", "HSE06": -45.5, "DD-PBE0": -45.8, "r²SCAN": -48.7, "PBEsol": -45.0}, {"member": "Y_Hf, S = 1/2", "note": "never the lowest charge", "HSE06": -85.4, "DD-PBE0": -85.9, "r²SCAN": -89.4, "PBEsol": -79.0}], "agreement": {"margin": 1.0, "all methods": {"on_each_member's_sign": {"agree": 8, "disagree": 0}, "on_each_pair's_order": {"agree": 26, "disagree": 0, "too_close_to_tell": 2}}, "DD-PBE0 against HSE06": {"on_each_member's_sign": {"agree": 8, "disagree": 0}, "on_each_pair's_order": {"agree": 26, "disagree": 0, "too_close_to_tell": 2}, "mean_difference": -0.288, "mean_absolute_difference_as_percent_of_the_mean_size": 0.7, "mean_absolute_difference_in_changes_between_members_as_percent_of_their_mean_size": 1.2}, "r²SCAN against HSE06": {"on_each_member's_sign": {"agree": 8, "disagree": 0}, "on_each_pair's_order": {"agree": 26, "disagree": 0, "too_close_to_tell": 2}, "mean_difference": -3.03, "mean_absolute_difference_as_percent_of_the_mean_size": 6.0, "mean_absolute_difference_in_changes_between_members_as_percent_of_their_mean_size": 4.0}, "PBEsol against HSE06": {"on_each_member's_sign": {"agree": 8, "disagree": 0}, "on_each_pair's_order": {"agree": 26, "disagree": 0, "too_close_to_tell": 2}, "mean_difference": 2.37, "mean_absolute_difference_as_percent_of_the_mean_size": 6.9, "mean_absolute_difference_in_changes_between_members_as_percent_of_their_mean_size": 15.4}}}, {"quantity": "the principal hyperfine coupling of ²⁹Si, for the shell and along the axis where it's largest in HSE06, in MHz", "methods_and_checks": ["These are calculated by DFT in VASP, in HSE06, a dielectric-dependent PBE0, r²SCAN and PBEsol, all at HSE06's static structure, with no spin–orbit coupling. Even in the hybrids, a small isotropic part can be off by tens of per cent or more for that reason, as each record's tests on radicals show. Each cell has one k-point. For the same spin density a coupling goes as 1/S. Against measured couplings, HSE06's median error in size was 7% for nuclei other than transition-metal guests' own, which passed our check, and 39% for those, which missed it: d³ and d⁵ ions were too small, and the d⁷ and d⁸ ions of Co, Ni and Cu too large."], "members": [{"member": "Al_Si, S = 1/2", "HSE06": -19.0, "DD-PBE0": -18.9, "r²SCAN": -20.2, "PBEsol": -21.4}, {"member": "B_Si, S = 1/2", "HSE06": -35.9, "DD-PBE0": -35.7, "r²SCAN": -36.6, "PBEsol": -39.0}, {"member": "F_O, S = 1/2", "note": "never the lowest charge", "HSE06": -135.0, "DD-PBE0": -135.0, "r²SCAN": -183.0}, {"member": "H_i, S = 1/2", "note": "never the lowest charge", "HSE06": -349.0, "DD-PBE0": -351.0, "r²SCAN": -352.0, "PBEsol": -349.0}, {"member": "La_Hf, S = 1/2", "note": "never the lowest charge", "HSE06": -631.0, "DD-PBE0": -633.0, "r²SCAN": -653.0, "PBEsol": -594.0}, {"member": "N_O, S = 1/2", "note": "never the lowest charge", "HSE06": -359.0, "DD-PBE0": -359.0, "r²SCAN": -387.0, "PBEsol": -334.0}, {"member": "P_Si, S = 1/2", "note": "never the lowest charge", "HSE06": -41.5, "DD-PBE0": -41.3, "r²SCAN": -42.3, "PBEsol": -45.3}, {"member": "Y_Hf, S = 1/2", "note": "never the lowest charge", "HSE06": -642.0, "DD-PBE0": -644.0, "r²SCAN": -660.0, "PBEsol": -601.0}]}]}